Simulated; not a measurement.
{"series": "Mn at the Σ5 (310)[001] symmetric tilt boundary of fcc metals", "what_changes": "the host", "about": "These values are gathered from the members' own records, and the series may have further members that aren't given here. A pair of members is compared in the methods that have both. The methods disagree on it if two put it in opposite orders, each by more than any stated margin, and it's otherwise too close to tell if one is within that margin. Signs are counted likewise. A percentage is null where the mean size is within the margin. Agreement between methods doesn't show that they're right.", "quantities": [{"quantity": "segregation energy, in eV: the guest's lowest form at the boundary less its lowest in the bulk, so negative where it's bound", "methods_and_checks": ["r²SCAN relaxations, from a learned potential's search, with the other methods as single points on those structures, scaled to their own lattices. They're at 0 K, with one guest in a small periodic cell. In our tests on 14 cases in metals, twice the area moved the lowest segregation energy by 0.04 eV on average (6% of the mean size, and at most 0.20 eV), and the change in the work of separation by 0.05 eV on average (5% of the mean size, and at most 0.39 eV). Harder searches on other potentials found a form over 0.05 eV lower, in the bulk or at the boundary, in none of 40 random cases, and on the faces in 1 of 40. This sort missed its lab check, of segregation energies in metals. Differences between guests' enthalpies in one metal were off by 0.43 eV, or 139% of their measured size. The median of three of our higher-energy boundaries stood for a polycrystal. Ours is the lowest site's energy at 0 K, while a measurement is made hot, and averages over many sites."], "members": [{"member": "Cu", "r²SCAN": -0.56, "PBEsol": -0.39, "RPBE": -0.37}, {"member": "Rh", "r²SCAN": -0.15, "RPBE": -0.05}, {"member": "Ir", "r²SCAN": -0.23, "RPBE": -0.1}], "agreement": {"margin": 0.05, "RPBE against r²SCAN": {"on_each_member's_sign": {"agree": 2, "disagree": 0, "too_close_to_tell": 1}, "on_each_pair's_order": {"agree": 2, "disagree": 0, "too_close_to_tell": 1}, "mean_difference": 0.14, "mean_absolute_difference_as_percent_of_the_mean_size": 44.7, "mean_absolute_difference_in_changes_between_members_as_percent_of_their_mean_size": 22.0}}}, {"quantity": "change in the ideal work of separation, in eV for each guest, when the boundary is parted into two free faces, with the guest in its lowest form on or just under either face", "methods_and_checks": ["r²SCAN relaxations, from a learned potential's search, with the other methods as single points on those structures, scaled to their own lattices. They're at 0 K, with one guest in a small periodic cell. In our tests on 14 cases in metals, twice the area moved the lowest segregation energy by 0.04 eV on average (6% of the mean size, and at most 0.20 eV), and the change in the work of separation by 0.05 eV on average (5% of the mean size, and at most 0.39 eV). Harder searches on other potentials found a form over 0.05 eV lower, in the bulk or at the boundary, in none of 40 random cases, and on the faces in 1 of 40. This sort passed its lab check, of the sign of a guest's effect on cohesion in metals. Most of those measurements are loose, and the size of the change is unchecked."], "members": [{"member": "Cu", "r²SCAN": 0.37}, {"member": "Rh", "r²SCAN": -0.42, "RPBE": -0.23}, {"member": "Ir", "r²SCAN": -0.64, "RPBE": -0.46}]}]}